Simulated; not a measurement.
{"formula": "K3YIr2O9", "space_group": "P6_3/mmc", "property": "effective masses", "method": {"name": "r²SCAN without spin–orbit coupling or phonons, as the bare bands' conductivity masses, averaged over each edge's carriers at 300 K", "program": "The DFT code and BoltzTraP2 26.3.1", "known_error": "We have no test on magnets, whose masses depend strongly on the functional."}, "notes": ["A carrier's mass is the harmonic mean over directions.", "The distance to the next band is the least at one k-point, among the states within 0.1 eV of the edge.", "Spin–orbit coupling on its heavy atoms can change the masses markedly.", "The moments are held in their order, which a real crystal may have lost at 300 K. Another order, even of nearly the same energy, can halve or double a heavy mass.", "The remaining notes are on the crystal's structure and ground state.", "With spin–orbit coupling a gap in r²SCAN is usually too narrow, so it needn't be nearer the real one than the gap without.", "The magnetic orders were compared without spin–orbit coupling, which is strong on Ir, and can change which is lowest.", "r²SCAN can choose the wrong magnetic order, or give one to a crystal that really has none."], "caution": "Some of these results are doubtful; see the notes after them.", "structure": {"cell": {"a": 5.919, "c": 14.519}, "sites": [["K", "2b", 0, 0, 0.25], ["K", "4f", "1/3", "2/3", 0.1065], ["Y", "2a", 0, 0, 0], ["Ir", "4f", "1/3", "2/3", 0.6542], ["O", "6h", 0.5273, 0.0546, 0.25], ["O", "12k", 0.1783, 0.3566, 0.5867]], "relaxed_in": "r²SCAN", "starting_structure": "a guess, made by putting other elements into another crystal's structure, and relaxing or resizing it with learned potentials"}, "values": {"electron_mass_mₑ": 2.2, "electron_masses_by_direction_mₑ": {"in the ab plane": 2.1, "along c": 2.4}, "electron_density_of_states_mass_mₑ": 6.4, "effective_density_of_conduction_states_at_300_K_per_cm3": 4e+20, "conduction_bottom_at": "M", "distance_to_the_next_conduction_band_of_its_spin_eV": 0.0, "hole_mass_mₑ": 2.5, "hole_masses_by_direction_mₑ": {"in the ab plane": 4.4, "along c": 1.3}, "hole_density_of_states_mass_mₑ": 6.1, "effective_density_of_valence_states_at_300_K_per_cm3": 3.8e+20, "valence_top_at": "M", "distance_to_the_next_valence_band_of_its_spin_eV": 0.01}, "ground_state": {"method": "r²SCAN", "program": "dft", "energy_above_hull_meV_per_atom": 0, "magnetic_order": "antiferromagnetic"}, "notes_on_the_results": {"notes": ["The gap of these bands, 0.81 eV, is well under HSE06's, 2.01, so their edges may be other states than the real ones, or have other shapes.", "The remaining notes are on the crystal's structure and ground state.", "Without a U, the gap in r²SCAN of a compound with moments on an open d shell can be several times too narrow."]}, "run_times": {"this_property": ["r²SCAN single point with band energies, 6 runs (30 atoms, 144 k-points, spin-polarised): from 45 s (bands at 16 k-points) to 6.9 min (bands at 320 k-points) on 16 vCPUs, summing to 18 min.", "BoltzTraP2, band interpolation and Boltzmann transport (30 atoms, 24 bands, 391 irreducible k-points): 23 s on 4 vCPUs (AMD EPYC).", "Together these used 4.8 vCPU-hours."]}}